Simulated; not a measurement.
{"title": "Diffusion of Re through WC, as an interstitial", "series": ["Guests in WC, between the sites", "Re in conducting carbides, between the sites"], "method": "Plane-wave PAW DFT in our DFT code, in a neutral periodic cell of the ideal crystal, of fixed size, at 0 K, with no zero-point energy or spin–orbit coupling. The learned potential PET-OMat-S 1.0 proposed starting structures, and gives none of the values. r²SCAN relaxed them with quicker settings: a 2×2×2 k-mesh, a smearing of 0.2 eV, coarser grids, larger cores for a host's late metals, and plane waves that fade out around 390 eV. r²SCAN's energies are single points at those structures, on a 6×6×6 mesh (interpolated from a coarser one) with that cutoff at 450 eV and a search for lower electronic and magnetic states, and are extrapolated from a smearing of 0.1 eV to none. PBEsol, RPBE and optB86b-vdW gave single points on the coarse mesh, with spin only where r²SCAN has moments and with those structures stretched to each one's own lattice, and take r²SCAN's correction for the mesh.", "search": "The potential found 20 forms and tried 141 paths between them. r²SCAN then made 42 relaxations, screened the saddles that could matter by single points, and made 33 climbing-image elastic bands, from bent starts. No saddle's vibrations were calculated. The search lets the guest push out a host atom that stays near, but adds no other defect to the ideal crystal. This is diffusion through the perfect lattice, while in a real film grain boundaries are often much faster.", "definitions": "The migration barrier is the highest saddle of the lowest path found on which the guest can travel without end, over the defect's lowest form. The highest saddle over the guest's own element is the solution energy plus the barrier. The guest comes from hexagonal close-packed Re. The host's formation energy takes its carbon from diamond. A relaxation volume is by how much the defect would swell the crystal at a fixed shape (which the bulk modulus also assumes), and directions are on the conventional cell's three axes.", "known_errors": "Interstitials' barriers in compounds haven't been checked against measurements. In tests, a final mesh 1.6 times as dense moved 9 barriers by 0.01 eV on average (0.4% of their size, and 0.03 eV at most), and 21 vacancies' formation energies by 0.03 eV on average (1.4% of their size, and 0.13 eV at most). Cells of twice the size moved 14 barriers by 0.09 eV on average (3.0% of their size, and 0.39 eV at most), and 12 vacancies' formation energies by 0.07 eV on average (2.3% of their size, and 0.29 eV at most). VASP in our DFT code's place moved 7 barriers by 0.01 eV on average (0.3% of their size, and 0.02 eV at most), and 4 vacancies' formation energies by 0.01 eV on average (0.3% of their size, and 0.02 eV at most). The search can miss a lower path or form. Of 53 routes that a test searched again, twice as hard and with other potentials, 4 ended with a saddle or a resting form over 0.1 eV lower, and 2 with one that much higher, by up to 23% of the barrier. ", "host": {"name": "WC", "structure": "WC type", "space_group": "P-6m2 (187)", "r²SCAN lattice constants, Å": [2.913, 2.913, 2.836], "r²SCAN bulk modulus, GPa": 404, "supercell": "128 sites, at least 11.34 Å from their images", "formation energy, eV per atom": {"r²SCAN": -0.23, "PBEsol": -0.25, "RPBE": -0.2, "optB86b-vdW": -0.25}, "r²SCAN mean Bader charges, e": {"W": 1.49, "C": -1.49}, "r²SCAN chemical potentials, in eV from the pure elements'": {"W-rich": {"W": 0.0, "C": -0.46}, "C-rich": {"W": -0.46, "C": 0.0}}}, "values": {"migration barrier, eV": {"r²SCAN": 1.88, "PBEsol": 1.79, "RPBE": 1.76, "optB86b-vdW": 1.76}, "solution energy, eV": {"r²SCAN": 11.62, "PBEsol": 11.38, "RPBE": 11.16, "optB86b-vdW": 11.36}, "highest saddle over the guest's own element, eV": {"r²SCAN": 13.5, "PBEsol": 13.17, "RPBE": 12.92, "optB86b-vdW": 13.11}, "directions": "That barrier is for travel within the (0 0 1) plane or any equivalent.", "migration barrier in all three dimensions (an upper bound), eV": {"r²SCAN": 3.89, "PBEsol": 4.31, "RPBE": 3.81, "optB86b-vdW": 3.97}, "agreement": "r²SCAN, PBEsol, RPBE and optB86b-vdW put the migration barrier from 1.76 to 1.88 eV, a spread of 6% of r²SCAN's value."}, "rates": {"about": "Each is log₁₀ of a rate in s⁻¹, as ν exp(−E/kT) with that functional's energy. ν is 7.3 THz, the frequency in a sine-shaped well of the limiting hop's r²SCAN height, length and mass. That leaves out the entropy and the number of equivalent hops, which can add two or more decades, and an error of 0.1 eV is 0.75 decades at 400 °C.", "one interstitial's passages over the highest saddle": {"100 °C": {"r²SCAN": -12.5, "PBEsol": -11.3, "RPBE": -10.9, "optB86b-vdW": -10.9}, "400 °C": {"r²SCAN": -1.2, "PBEsol": -0.5, "RPBE": -0.3, "optB86b-vdW": -0.3}, "800 °C": {"r²SCAN": 4.0, "PBEsol": 4.5, "RPBE": 4.6, "optB86b-vdW": 4.6}}}, "the lowest form, in r²SCAN": {"form": "The guest lies off the sites, 0.95 Å from the nearest. Empty or shared site: C (0.9 Å from the guest). An atom of C (2.1 Å from the guest) lies off the sites, 1.53 Å from an atom of C.", "guest's nearest atoms' distances, Å": {"C": [2.11, 2.17, 2.19], "W": [2.34, 2.34, 2.37, 2.37]}, "guest's Bader charge, e": -0.1, "guest's Bader volume, Å³": 13.4, "guest's moment, μB": 0.0, "relaxation volume, Å³": 20.2, "atoms around the guest (x y z from it, Å)": "C 2.03 -0.56 0.00; C -0.68 -2.06 0.00; C -2.12 0.52 0.00; W -0.77 1.54 1.59; W -0.77 1.54 -1.59; W 0.86 -1.44 1.68; W 0.86 -1.44 -1.68; W -2.13 -1.18 1.43; W -2.13 -1.18 -1.43; W 2.20 1.32 -1.44; W 2.20 1.32 1.44; C 0.80 0.51 -2.89; C 0.80 0.51 2.89; C 2.34 -2.06 0.00; C -0.70 3.09 0.00"}, "the highest saddle, in r²SCAN": {"on a hop in which": "the guest moves 0.94 Å", "guest's nearest atoms' distances, Å": {"C": [2.13, 2.45, 2.49], "W": [2.28, 2.34, 2.42, 2.48, 2.6, 2.77]}, "guest's Bader charge, e": 0.0, "guest's Bader volume, Å³": 13.5, "guest's moment, μB": 0.0, "relaxation volume, Å³": 20.4, "atoms around the guest (x y z from it, Å)": "C 1.91 -0.88 -0.34; W -1.43 1.17 1.33; W 0.48 -1.98 1.17; W -1.10 0.94 -1.95; C 0.39 0.03 2.42; W 2.00 0.96 1.11; C -2.46 0.03 -0.38; W 0.42 -1.74 -1.89; W 1.88 0.89 -1.83; C -1.01 -2.56 -0.40; C -1.05 2.61 -0.40; W -2.46 -1.66 1.02; C 1.90 2.55 -0.38; C 1.96 -2.52 -0.40; C 0.42 0.03 -3.24; C 3.34 -0.01 -0.38; W -2.46 -1.66 -1.81"}, "path": {"about": "Energies here are r²SCAN's with the quicker settings, over form A, which is the lowest with the final ones. These hops can be repeated without end, and each round advances the guest by 2.52 Å along [1 2 0] on average.", "forms": {"A": {"energy, eV": 0.0, "form": "The guest lies off the sites, 0.95 Å from the nearest. Empty or shared site: C (0.9 Å from the guest). An atom of C (2.1 Å from the guest) lies off the sites, 1.53 Å from an atom of C."}, "B": {"energy, eV": 1.69, "form": "The guest is on a site of C, 0.58 Å from its centre. An atom of C (2.2 Å from the guest) lies off the sites, 1.67 Å from an atom of C."}}, "hops": [{"from": "A", "to": "B", "in which": "the guest moves 0.94 Å", "top, eV": 1.81}, {"from": "B", "to": "A", "in which": "the guest moves 0.94 Å", "top, eV": 1.81}, {"from": "A", "to": "A", "in which": "an atom of C moves 1.63 Å, an atom of C moves 1.63 Å and the guest moves 1.31 Å", "top, eV": 1.35}, {"from": "A", "to": "A", "in which": "an atom of C moves 3.08 Å", "top, eV": 1.0}]}, "run_times": ["r²SCAN relaxation of the perfect supercell, in our DFT code (128 atoms): 47 s on 16 vCPUs (AMD EPYC).", "r²SCAN single points at the full cutoff, on the fine mesh with a search for lower electronic states, and on the coarse mesh, in our DFT code (128 atoms): 473 s on 16 vCPUs (AMD EPYC).", "single points in PBEsol, RPBE, optB86b-vdW, in our DFT code (128 atoms): 138 s on 8 vCPUs (AMD EPYC).", "relaxations of a reference crystal or molecule in each functional, in our DFT code, 8 runs (1 to 8 atoms): 5 to 17 s each on 8 vCPUs (AMD EPYC).", "a search for forms and paths with the learned potential PET-OMat-S 1.0, which only proposes structures (129 atoms): 4,633 s on 8 vCPUs (Intel Xeon).", "a stretch of the search for the lowest path, which is many r²SCAN relaxations and elastic bands, in our DFT code (129 atoms): 1,258 s on one H100.", "r²SCAN single points at the full cutoff, on the fine mesh with a search for lower electronic states, and on the coarse mesh, in our DFT code, 3 runs (129 atoms): 30 to 43 s each on one H100.", "single points in PBEsol, RPBE, optB86b-vdW, in our DFT code (129 atoms): 17 s on one H100."]}